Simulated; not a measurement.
{"material": "P6₃/mmc WSe₂(0001) on Pnma LaYO₃(100)", "family": "junctions of semiconductors and insulators", "design": {"substrate": "LaYO3", "film": "WSe2", "fit": 1}, "method": "One abrupt interface between two stoichiometric slabs in vacuum, at 0 K, with the film strained to the substrate. Indices are on the axes of each space group's standard setting. Each crystal was relaxed beforehand in r²SCAN+rVV10 in VASP. The learned potential PET-MAD ranked its faces and endings, and with D3 chose the arrangement, and but for magnetic metals and some other magnets set the film's thinning and inner displacements and each slab's far face, which DFT holds as they are. r²SCAN+rVV10 in our DFT code (PAW, 480 eV, dipole correction) relaxed up to 6 Å on each side of the interface, and the same atoms of each slab alone, for up to three pairs of endings. The values are those of the pair with the highest work of separation less the cost of its two cuts, which is the potential's less what the bare slabs gain in DFT. Band edges are those of the unstrained bulk crystals in HSE06, plus any spin–orbit shift from r²SCAN in VASP, lined up by the atoms' potentials in each slab's middle, and followed to the interface along any field there.", "check_against_measurements": {"summary": "The valence offsets were compared with published measurements on 103 pairs, whatever face was measured, and the conduction offsets on 40, many of them derived from measured gaps. They were 0.91 and 0.93 eV off (root mean square). Half of the valence offsets were within 0.38 eV, but 19 missed by over 1 eV, and the worst by 3.9 eV. Sorted afterwards, those with a face that is said to be made neutral by a partly filled plane, or with a warning of a field, did no better than predicting no change, and those with a gap of over 6 eV were about 1.2 eV off. The work and the dipole are unchecked. About a fifth of the library was added after this comparison: most of its magnets, ordered alloys and semimetals, every crystal of over 24 atoms, and those with Pr, Nd or a noble gas.", "properties": {"valence offset": {"bar": "missed, with a mean error in a change of 0.92 eV, against a bar of 0.35 and 1.76 for predicting no change", "least_change_taken_as_resolved": "0.95 eV"}, "conduction offset": {"bar": "missed, with a mean error in a change of 0.70 eV, against a bar of 0.35 and 1.42 for predicting no change", "least_change_taken_as_resolved": "0.95 eV"}}}, "warnings": ["Nothing tests how far the two crystals would react in time, or whether this interface could be grown. Other faces, endings or oxygen contents can give very different values."], "substrate": {"formula": "LaYO3", "space_group": "Pnma", "lattice_lengths_A": [6.075, 8.487, 5.868], "face": "(100)", "cells_in_the_ending": 1, "outer_planes_before_relaxing": "O₂, LaO at 0.8 Å, Y₂ at 1.2 Å, LaO at 1.5 Å", "on_the_relaxed_bare_face": "each element's outermost atom lies at a depth of 0.0 Å for O, 0.6 Å for La and 0.8 Å for Y", "hse06_gap_eV": 6.36, "r2scan_rvv10_gap_without_spin_orbit_coupling_eV": 4.99, "spin_orbit_coupling_included": true, "bare_ionisation_energy_eV": 6.52, "bare_electron_affinity_eV": 0.17}, "film": {"formula": "WSe2", "space_group": "P6_3/mmc", "lattice_lengths_A": [3.299, 3.299, 13.083], "face": "(0001)", "cells_in_the_ending": 1, "outer_planes_before_relaxing": "Se, W at 1.7 Å", "on_the_relaxed_bare_face": "each element's outermost atom lies at a depth of 0.0 Å for Se and 1.6 Å for W", "note": "The lattice lengths are the unstrained crystal's, and the bare levels the strained film's.", "hse06_gap_eV": 1.42, "r2scan_rvv10_gap_without_spin_orbit_coupling_eV": 1.12, "spin_orbit_coupling_included": true, "bare_ionisation_energy_eV": 5.25, "bare_electron_affinity_eV": 3.84}, "fit": "10 cells of WSe₂(0001) on 2 of LaYO₃(100), with [1-100] along [001], in 99.6 Å² and 240 atoms; the film is strained by +2.9% and +2.7% in the plane and −1.0% along its normal", "values": {"valence_offset_eV": 1.37, "conduction_offset_eV": -3.57, "work_of_separation_J_per_m2": 0.44, "shortest_distance_across_A": 3.04, "interface_dipole_eV": 0.1, "alignment": "straddling (type I), with the lower conduction edge in WSe₂ and the higher valence edge in WSe₂"}, "standard_errors": {}, "definitions": {"valence_offset_eV": "The film's valence edge less the substrate's.", "conduction_offset_eV": "The film's conduction edge less the substrate's.", "work_of_separation_J_per_m2": "The energy to part the interface into two relaxed slabs, with the film still strained.", "shortest_distance_across_A": "The shortest distance between an atom of the substrate and one of the film.", "interface_dipole_eV": "How far joining raises the film's levels against the substrate's, from where a common vacuum level puts them."}, "search": ["the learned potential PET-MAD, with D3's dispersion, relaxed 32 placings, and has a work of separation of 0.57 J/m² for this one", "LaYO₃ ends, before relaxing and in one cell of its face, in O₂, LaO at 0.8 Å, Y₂ at 1.2 Å, LaO at 1.5 Å", "WSe₂ ends, before relaxing and in one cell of its face, in Se, W at 1.7 Å"], "other_endings": [], "bonding": "shortest distance across 3.04 Å (Se–O, the film's atom first); contacts within 1.17 times their covalent radii and 0.7 Å of both atoms' shortest: Se–La 5.0 per nm² at 3.34–3.73 Å, Se–Y 2.0 per nm² at 3.46–3.47 Å", "structure": {"cell_A": [[5.868, 0.0, 0.0], [0.0, 16.974, 0.0], [0.0, 0.0, 56.0]], "symbols": "O O O La Y Y La O O O O O O La Y Y La O O O O O O La Y Y La O O O O O O La Y Y La O O O O O O La Y Y La O O O O O O La Y Y La O O O O O O La Y Y La O O O O O O La Y Y La O O O O O O La Y Y La O O O O O O La Y Y La O O O O O O La Y Y La O O O O O O La Y Y La O O O Se W Se Se W Se Se W Se Se W Se Se W Se Se W Se Se W Se Se W Se Se W Se Se W Se Se W Se Se W Se Se W Se Se W Se Se W Se Se W Se Se W Se Se W Se Se W Se Se W Se Se W Se Se W Se Se W Se Se W Se Se W Se Se W Se Se W Se Se W Se Se W Se Se W Se Se W Se Se W Se Se W Se Se W Se Se W Se Se W Se Se W Se Se W Se Se W Se Se W Se", "substrate_atoms": 120, "positions_from_the_learned_potential_A": [[5.12, 4.11, 6.85], [5.12, 0.13, 6.85], [2.28, 2.12, 7.32], [5.82, 6.36, 7.5], [3.1, 0.1, 7.71], [3.1, 4.14, 7.71], [0.06, 2.12, 7.81], [3.57, 6.36, 7.92], [1.27, 4.88, 8.88], [1.27, 7.86, 8.87], [4.01, 3.69, 9.58], [4.01, 0.55, 9.58], [0.77, 2.12, 10.26], [2.8, 6.37, 10.35], [0.03, 0.01, 10.67], [0.03, 4.23, 10.67], [3.02, 2.12, 11.03], [5.15, 6.37, 10.97], [1.81, 4.83, 11.87], [1.81, 7.9, 11.87], [4.74, 3.66, 12.55], [4.74, 0.59, 12.55], [2.17, 2.12, 13.37], [0.09, 6.37, 13.43], [2.93, 0.0, 13.73], [2.93, 4.24, 13.73], [5.77, 2.12, 14.03], [3.7, 6.37, 14.09], [1.13, 4.83, 14.91], [1.13, 7.9, 14.91], [4.06, 3.66, 15.59], [4.06, 0.59, 15.59], [0.76, 2.12, 16.4], [2.84, 6.37, 16.47], [0.0, 0.0, 16.77], [0.0, 4.24, 16.77], [3.03, 2.12, 17.07], [5.1, 6.37, 17.13], [1.81, 4.83, 17.95], [1.81, 7.9, 17.95], [4.74, 3.66, 18.63], [4.74, 0.59, 18.63], [2.21, 2.12, 19.5], [0.08, 6.38, 19.49], [2.95, 16.97, 19.83], [2.96, 4.25, 19.83], [5.74, 2.12, 20.16], [3.68, 6.37, 20.21], [1.07, 4.79, 20.9], [1.02, 8.0, 20.88], [4.22, 3.6, 21.6], [4.21, 0.63, 21.6], [0.66, 2.12, 22.58], [2.99, 6.36, 22.65], [0.16, 16.9, 22.82], [0.17, 4.32, 22.81], [2.92, 2.12, 23.0], [5.23, 6.36, 23.11], [2.22, 4.4, 23.54], [2.16, 8.3, 23.56], [5.12, 12.59, 6.85], [5.12, 8.62, 6.85], [2.28, 10.61, 7.32], [5.82, 14.85, 7.5], [3.1, 8.58, 7.71], [3.1, 12.63, 7.71], [0.06, 10.61, 7.81], [3.57, 14.85, 7.92], [1.27, 13.36, 8.88], [1.27, 16.34, 8.87], [4.01, 12.18, 9.58], [4.01, 9.03, 9.58], [0.77, 10.61, 10.26], [2.8, 14.85, 10.35], [0.03, 8.5, 10.67], [0.03, 12.72, 10.67], [3.02, 10.61, 11.03], [5.15, 14.85, 10.97], [1.81, 13.32, 11.87], [1.81, 16.39, 11.87], [4.74, 12.14, 12.55], [4.74, 9.07, 12.55], [2.17, 10.61, 13.37], [0.09, 14.85, 13.43], [2.93, 8.49, 13.73], [2.93, 12.73, 13.73], [5.77, 10.61, 14.03], [3.7, 14.85, 14.09], [1.13, 13.32, 14.91], [1.13, 16.39, 14.91], [4.06, 12.14, 15.59], [4.06, 9.07, 15.59], [0.76, 10.61, 16.4], [2.84, 14.85, 16.47], [0.0, 8.49, 16.77], [0.0, 12.73, 16.77], [3.03, 10.61, 17.07], [5.1, 14.85, 17.13], [1.81, 13.32, 17.95], [1.81, 16.39, 17.95], [4.74, 12.14, 18.63], [4.74, 9.07, 18.63], [2.2, 10.61, 19.47], [0.07, 14.85, 19.5], [2.95, 8.5, 19.84], [2.94, 12.72, 19.84], [5.73, 10.61, 20.17], [3.67, 14.85, 20.21], [1.03, 13.23, 20.89], [1.05, 16.46, 20.89], [4.17, 12.08, 21.64], [4.18, 9.14, 21.64], [0.67, 10.61, 22.56], [3.0, 14.85, 22.65], [0.15, 8.41, 22.82], [0.15, 12.81, 22.82], [2.89, 10.62, 23.08], [5.23, 14.86, 23.11], [2.17, 12.9, 23.58], [2.21, 16.81, 23.54], [2.43, 13.99, 49.15], [3.4, 12.29, 47.51], [2.43, 13.99, 45.88], [3.39, 12.29, 42.55], [2.41, 13.99, 40.92], [3.39, 12.29, 39.28], [2.41, 13.99, 36.08], [3.39, 12.29, 34.44], [2.41, 13.99, 32.81], [3.57, 12.32, 29.48], [2.59, 14.0, 27.84], [3.6, 12.32, 26.22], [2.43, 0.41, 49.15], [3.4, 15.68, 47.51], [2.43, 0.41, 45.88], [3.39, 15.68, 42.55], [2.41, 0.41, 40.92], [3.39, 15.68, 39.28], [2.41, 0.41, 36.08], [3.39, 15.69, 34.44], [2.41, 0.41, 32.81], [3.53, 15.71, 29.47], [2.55, 0.42, 27.83], [3.55, 15.71, 26.21], [5.36, 15.68, 49.15], [0.47, 13.99, 47.51], [5.36, 15.68, 45.88], [0.46, 13.99, 42.55], [5.35, 15.68, 40.92], [0.46, 13.99, 39.28], [5.35, 15.69, 36.08], [0.46, 13.99, 34.44], [5.35, 15.69, 32.81], [0.63, 14.02, 29.48], [5.5, 15.7, 27.85], [0.63, 14.01, 26.23], [2.43, 3.8, 49.15], [3.4, 2.1, 47.51], [2.43, 3.8, 45.88], [3.39, 2.1, 42.55], [2.41, 3.8, 40.92], [3.39, 2.11, 39.28], [2.41, 3.8, 36.08], [3.39, 2.11, 34.44], [2.41, 3.8, 32.81], [3.52, 2.14, 29.47], [2.55, 3.84, 27.83], [3.53, 2.13, 26.23], [5.36, 2.1, 49.15], [0.47, 0.41, 47.51], [5.36, 2.1, 45.88], [0.46, 0.41, 42.55], [5.35, 2.1, 40.92], [0.46, 0.41, 39.28], [5.35, 2.11, 36.08], [0.46, 0.41, 34.44], [5.35, 2.11, 32.81], [0.6, 0.44, 29.47], [5.48, 2.14, 27.85], [0.58, 0.44, 26.22], [2.43, 7.2, 49.15], [3.4, 5.5, 47.51], [2.43, 7.2, 45.88], [3.39, 5.5, 42.55], [2.41, 7.2, 40.92], [3.39, 5.5, 39.28], [2.41, 7.2, 36.08], [3.39, 5.5, 34.44], [2.41, 7.2, 32.81], [3.53, 5.53, 29.47], [2.58, 7.24, 27.85], [3.54, 5.54, 26.21], [5.36, 5.5, 49.15], [0.47, 3.8, 47.51], [5.36, 5.5, 45.88], [0.46, 3.8, 42.55], [5.35, 5.5, 40.92], [0.46, 3.8, 39.28], [5.35, 5.5, 36.08], [0.46, 3.8, 34.44], [5.35, 5.5, 32.81], [0.6, 3.84, 29.48], [5.49, 5.54, 27.86], [0.57, 3.84, 26.22], [2.43, 10.59, 49.15], [3.4, 8.89, 47.51], [2.43, 10.59, 45.88], [3.39, 8.89, 42.55], [2.41, 10.59, 40.92], [3.39, 8.89, 39.28], [2.41, 10.59, 36.08], [3.39, 8.9, 34.44], [2.41, 10.59, 32.81], [3.56, 8.92, 29.48], [2.61, 10.62, 27.85], [3.6, 8.92, 26.22], [5.36, 8.89, 49.15], [0.47, 7.2, 47.51], [5.36, 8.89, 45.88], [0.46, 7.2, 42.55], [5.35, 8.89, 40.92], [0.46, 7.2, 39.28], [5.35, 8.9, 36.08], [0.46, 7.2, 34.44], [5.35, 8.9, 32.81], [0.62, 7.23, 29.48], [5.53, 8.93, 27.86], [0.62, 7.23, 26.23], [5.36, 12.29, 49.15], [0.47, 10.59, 47.51], [5.36, 12.29, 45.88], [0.46, 10.59, 42.55], [5.35, 12.29, 40.92], [0.46, 10.59, 39.28], [5.35, 12.29, 36.08], [0.46, 10.59, 34.44], [5.35, 12.29, 32.81], [0.65, 10.62, 29.48], [5.54, 12.31, 27.86], [0.65, 10.62, 26.22]], "relaxed_positions_A": [[5.12, 4.11, 6.85], [5.12, 0.13, 6.85], [2.28, 2.12, 7.32], [5.82, 6.36, 7.5], [3.1, 0.1, 7.71], [3.1, 4.14, 7.71], [0.06, 2.12, 7.81], [3.57, 6.36, 7.92], [1.27, 4.88, 8.88], [1.27, 7.86, 8.87], [4.01, 3.69, 9.58], [4.01, 0.55, 9.58], [0.77, 2.12, 10.26], [2.8, 6.37, 10.35], [0.03, 0.01, 10.67], [0.03, 4.23, 10.67], [3.02, 2.12, 11.03], [5.15, 6.37, 10.97], [1.81, 4.83, 11.87], [1.81, 7.9, 11.87], [4.74, 3.66, 12.55], [4.74, 0.59, 12.55], [2.17, 2.12, 13.37], [0.09, 6.37, 13.43], [2.93, 0.0, 13.73], [2.93, 4.24, 13.73], [5.77, 2.12, 14.03], [3.7, 6.37, 14.09], [1.13, 4.83, 14.91], [1.13, 7.9, 14.91], [4.06, 3.66, 15.59], [4.06, 0.59, 15.59], [0.76, 2.12, 16.4], [2.84, 6.37, 16.47], [0.0, 0.0, 16.77], [0.0, 4.24, 16.77], [3.03, 2.12, 17.07], [5.1, 6.37, 17.13], [1.81, 4.83, 17.95], [1.81, 7.9, 17.95], [4.74, 3.66, 18.63], [4.74, 0.59, 18.63], [2.22, 2.12, 19.58], [0.09, 6.37, 19.48], [2.96, 16.96, 19.82], [2.96, 4.26, 19.82], [5.74, 2.12, 20.15], [3.69, 6.37, 20.2], [1.09, 4.79, 20.93], [1.07, 7.96, 20.92], [4.21, 3.64, 21.61], [4.21, 0.61, 21.61], [0.61, 2.12, 22.62], [2.97, 6.37, 22.62], [0.15, 16.88, 22.81], [0.15, 4.34, 22.81], [2.89, 2.12, 22.94], [5.2, 6.36, 23.17], [2.19, 4.41, 23.6], [2.14, 8.31, 23.63], [5.12, 12.59, 6.85], [5.12, 8.62, 6.85], [2.28, 10.61, 7.32], [5.82, 14.85, 7.5], [3.1, 8.58, 7.71], [3.1, 12.63, 7.71], [0.06, 10.61, 7.81], [3.57, 14.85, 7.92], [1.27, 13.36, 8.88], [1.27, 16.34, 8.87], [4.01, 12.18, 9.58], [4.01, 9.03, 9.58], [0.77, 10.61, 10.26], [2.8, 14.85, 10.35], [0.03, 8.5, 10.67], [0.03, 12.72, 10.67], [3.02, 10.61, 11.03], [5.15, 14.85, 10.97], [1.81, 13.32, 11.87], [1.81, 16.39, 11.87], [4.74, 12.14, 12.55], [4.74, 9.07, 12.55], [2.17, 10.61, 13.37], [0.09, 14.85, 13.43], [2.93, 8.49, 13.73], [2.93, 12.73, 13.73], [5.77, 10.61, 14.03], [3.7, 14.85, 14.09], [1.13, 13.32, 14.91], [1.13, 16.39, 14.91], [4.06, 12.14, 15.59], [4.06, 9.07, 15.59], [0.76, 10.61, 16.4], [2.84, 14.85, 16.47], [0.0, 8.49, 16.77], [0.0, 12.73, 16.77], [3.03, 10.61, 17.07], [5.1, 14.85, 17.13], [1.81, 13.32, 17.95], [1.81, 16.39, 17.95], [4.74, 12.14, 18.63], [4.74, 9.07, 18.63], [2.2, 10.61, 19.53], [0.09, 14.85, 19.48], [2.95, 8.49, 19.83], [2.95, 12.73, 19.83], [5.74, 10.61, 20.15], [3.69, 14.85, 20.2], [1.07, 13.26, 20.92], [1.09, 16.43, 20.93], [4.17, 12.11, 21.64], [4.17, 9.11, 21.64], [0.64, 10.61, 22.58], [2.97, 14.85, 22.62], [0.13, 8.39, 22.8], [0.13, 12.82, 22.8], [2.88, 10.61, 23.04], [5.2, 14.86, 23.17], [2.14, 12.91, 23.64], [2.19, 16.81, 23.6], [2.61, 14.01, 49.06], [3.58, 12.32, 47.42], [2.61, 14.01, 45.79], [3.57, 12.32, 42.46], [2.59, 14.01, 40.82], [3.57, 12.32, 39.19], [2.59, 14.02, 35.99], [3.57, 12.32, 34.35], [2.59, 14.02, 32.71], [3.59, 12.32, 29.49], [2.61, 14.01, 27.84], [3.62, 12.32, 26.22], [2.61, 0.44, 49.06], [3.58, 15.71, 47.42], [2.61, 0.44, 45.79], [3.57, 15.71, 42.46], [2.59, 0.44, 40.82], [3.57, 15.71, 39.19], [2.59, 0.44, 35.99], [3.57, 15.71, 34.35], [2.59, 0.44, 32.71], [3.56, 15.72, 29.48], [2.58, 0.42, 27.83], [3.57, 15.7, 26.21], [5.54, 15.71, 49.06], [0.65, 14.01, 47.42], [5.54, 15.71, 45.79], [0.64, 14.01, 42.46], [5.53, 15.71, 40.82], [0.64, 14.02, 39.19], [5.53, 15.71, 35.99], [0.64, 14.02, 34.35], [5.53, 15.71, 32.71], [0.66, 14.03, 29.49], [5.52, 15.71, 27.86], [0.65, 14.02, 26.22], [2.61, 3.83, 49.06], [3.58, 2.13, 47.42], [2.61, 3.83, 45.79], [3.57, 2.13, 42.46], [2.59, 3.83, 40.82], [3.57, 2.13, 39.19], [2.59, 3.83, 35.99], [3.57, 2.13, 34.35], [2.59, 3.83, 32.71], [3.55, 2.13, 29.46], [2.58, 3.85, 27.83], [3.56, 2.13, 26.22], [5.54, 2.13, 49.06], [0.65, 0.44, 47.42], [5.54, 2.13, 45.79], [0.64, 0.43, 42.46], [5.53, 2.13, 40.82], [0.64, 0.44, 39.19], [5.53, 2.13, 35.99], [0.64, 0.44, 34.35], [5.53, 2.13, 32.71], [0.63, 0.44, 29.48], [5.52, 2.13, 27.85], [0.61, 0.43, 26.21], [2.61, 7.22, 49.06], [3.58, 5.53, 47.42], [2.61, 7.23, 45.79], [3.57, 5.53, 42.46], [2.59, 7.22, 40.82], [3.57, 5.53, 39.19], [2.59, 7.23, 35.99], [3.57, 5.53, 34.35], [2.59, 7.23, 32.71], [3.56, 5.53, 29.48], [2.6, 7.23, 27.84], [3.57, 5.54, 26.2], [5.54, 5.53, 49.06], [0.65, 3.83, 47.42], [5.54, 5.53, 45.79], [0.64, 3.83, 42.46], [5.53, 5.53, 40.82], [0.64, 3.83, 39.19], [5.53, 5.53, 35.99], [0.64, 3.83, 34.35], [5.53, 5.53, 32.71], [0.63, 3.83, 29.48], [5.52, 5.54, 27.85], [0.61, 3.84, 26.21], [2.61, 10.62, 49.06], [3.58, 8.92, 47.42], [2.61, 10.62, 45.79], [3.57, 8.92, 42.46], [2.59, 10.62, 40.82], [3.57, 8.92, 39.19], [2.59, 10.62, 35.99], [3.57, 8.92, 34.35], [2.59, 10.62, 32.71], [3.59, 8.92, 29.49], [2.63, 10.62, 27.85], [3.62, 8.93, 26.22], [5.54, 8.92, 49.06], [0.65, 7.22, 47.42], [5.54, 8.92, 45.79], [0.64, 7.22, 42.46], [5.53, 8.92, 40.82], [0.64, 7.23, 39.19], [5.53, 8.92, 35.99], [0.64, 7.23, 34.35], [5.53, 8.92, 32.71], [0.65, 7.22, 29.49], [5.56, 8.92, 27.87], [0.65, 7.22, 26.22], [5.54, 12.32, 49.06], [0.65, 10.62, 47.42], [5.54, 12.32, 45.79], [0.64, 10.62, 42.46], [5.53, 12.32, 40.82], [0.64, 10.62, 39.19], [5.53, 12.32, 35.99], [0.64, 10.62, 34.35], [5.53, 12.32, 32.71], [0.67, 10.62, 29.5], [5.56, 12.32, 27.87], [0.66, 10.62, 26.23]], "largest_force_eV_per_A": 0.028}, "run_times": ["structure search with the learned potential PET-MAD and D3 (240 atoms): 360 s on 16 vCPUs (Intel Xeon).", "r²SCAN+rVV10 potentials and edges of a bulk crystal in our DFT code, 2 runs (6 to 20 atoms): 6 to 8 s each on 16 vCPUs (AMD EPYC).", "HSE06 band edges of a bulk crystal in our DFT code (20 atoms): 29 s on 60 vCPUs (AMD EPYC).", "HSE06 band edges of a bulk crystal in our DFT code (6 atoms): 15 s on 16 vCPUs (AMD EPYC).", "r²SCAN+rVV10 relaxation of a slab in our DFT code (240 atoms): 2,819 s on 60 vCPUs (Intel Xeon).", "r²SCAN+rVV10 single point of a slab in our DFT code (240 atoms): 533 s on 60 vCPUs (Intel Xeon).", "r²SCAN+rVV10 relaxation of a slab in our DFT code, 2 runs (120 atoms): 264 to 401 s each on 16 vCPUs (Intel Xeon).", "r²SCAN+rVV10 single point of a slab in our DFT code, 2 runs (120 atoms): 99 to 179 s each on 16 vCPUs (Intel Xeon)."]}